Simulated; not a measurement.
{"material": "R-3m PdCoO₂(01-12) on C2/c V₂Se₉(110)", "family": "metals on semiconductors and insulators", "design": {"substrate": "V2Se9", "film": "PdCoO2", "fit": 1}, "method": "One abrupt interface between two stoichiometric slabs in vacuum, at 0 K, with the film strained to the substrate. Indices are on the axes of each space group's standard setting. Each crystal was relaxed beforehand in r²SCAN+rVV10 in VASP. The learned potential PET-MAD ranked its faces and endings, and with D3 chose the arrangement, and but for magnetic metals and some other magnets set the film's thinning and inner displacements and each slab's far face, which DFT holds as they are. r²SCAN+rVV10 in our DFT code (PAW, 480 eV, dipole correction) relaxed up to 6 Å on each side of the interface, and the same atoms of each slab alone, for up to three pairs of endings. The values are those of the pair with the highest work of separation less the cost of its two cuts, which is the potential's less what the bare slabs gain in DFT. Band edges are those of the unstrained bulk crystals in HSE06, plus any spin–orbit shift from r²SCAN in VASP, lined up by the atoms' potentials in each slab's middle, and followed to the interface along any field there.", "check_against_measurements": {"summary": "The barriers were compared with published measurements on 249 pairs, whatever face was measured and with a pair's two barriers related by its measured gap, and were 0.45 eV off for electrons and 0.53 for holes (root mean square), with the largest misses on wide gaps. Their differences between two substrates under one metal beat predicting none, though for electrons only narrowly without the gaps of over 5 eV, but those between two metals on one substrate didn't: they were 0.44 eV off against 0.38, though 70% of those measured at 0.2 eV or more had the right sign. The works were compared with those of 62 pairs, mostly from liquid drops on ceramics or glass and then raised by 28% (the median by which the solid metals' calculated surface energies exceed their liquids' measured surface tensions), and were 0.76 J/m² too high on average, most of all on nitrides, SiC and diamond, and their differences were worse than predicting none (1.04 against 0.54 J/m²). The dipole is unchecked. Where two metals' barriers were calculated to differ by 0.65 eV or more, the measured difference was typically a third of that, so a ranking of metals is the calculation's, and may not hold in real contacts. The 25 electron barriers that were calculated at 0.6 eV or less, with 1.5 eV or more for holes, were 0.5 eV too low on average. About a fifth of the library was added after this comparison: most of its magnets, ordered alloys and semimetals, every crystal of over 24 atoms, and those with Pr, Nd or a noble gas. Eleven electron barriers with those metals, seven of them Cr's, were then 0.77 eV off, or 0.43 without Cr on BN, which was 2.2 eV too low. Three more were stopped unfinished.", "properties": {"electron barrier": {"bar": "missed, with an error in a change of substrate of 0.63 eV, against a bar of 0.40 and 1.31 for predicting no change", "least_change_taken_as_resolved": "0.65 eV"}, "hole barrier": {"bar": "missed, with an error in a change of substrate of 0.80 eV, against a bar of 0.40 and 1.71 for predicting no change", "least_change_taken_as_resolved": "0.8 eV"}}, "failed": {"a barrier's change between two metals on one substrate": "an error of 0.44 eV, against a bar of 0.40 and 0.38 for predicting no change", "work of separation": "an error in a change of 1.04 J/m², against a bar of 0.45 and 0.54 for predicting no change"}}, "warnings": ["Nothing tests how far the two crystals would react in time, or whether this interface could be grown. Other faces, endings or oxygen contents can give very different values."], "caution": "Some of these results are doubtful; see the notes after them.", "substrate": {"formula": "V2Se9", "space_group": "C2/c", "lattice_lengths_A": [10.542, 12.554, 8.15], "face": "(110)", "cells_in_the_ending": 1, "outer_planes_before_relaxing": "Se, Se at 0.7 Å, VSe at 1.1 Å, Se₄ at 2.4 Å (the cut goes through a plane of Se₂, and leaves it partly filled, with Se)", "on_the_relaxed_bare_face": "each element's outermost atom lies at a depth of 0.0 Å for Se and 1.7 Å for V", "hse06_gap_eV": 1.53, "r2scan_rvv10_gap_without_spin_orbit_coupling_eV": 0.8, "spin_orbit_coupling_included": true, "bare_ionisation_energy_eV": 5.75, "bare_electron_affinity_eV": 4.22}, "film": {"formula": "PdCoO2", "space_group": "R-3m", "lattice_lengths_A": [2.817, 2.817, 17.74], "face": "(01-12)", "cells_in_the_ending": 1, "outer_planes_before_relaxing": "O, PdCo at 0.5 Å, O at 1.1 Å, O at 2.4 Å", "on_the_relaxed_bare_face": "each element's outermost atom lies at a depth of 0.0 Å for O, 0.6 Å for Co and 0.6 Å for Pd", "note": "The lattice lengths are the unstrained crystal's, and the bare levels the strained film's.", "bare_work_function_eV": 5.11}, "fit": "4 cells of PdCoO₂(01-12) on 1 of V₂Se₉(110), with [4-3-11] along [001], in 66.6 Å² and 146 atoms; the film is strained by −0.9% and −2.7% in the plane and +1.8% along its normal", "values": {"electron_barrier_eV": 0.85, "hole_barrier_eV": 0.69, "work_of_separation_J_per_m2": 0.95, "shortest_distance_across_A": 1.93, "interface_dipole_eV": 0.05}, "standard_errors": {}, "definitions": {"electron_barrier_eV": "The substrate's conduction edge less the Fermi level.", "hole_barrier_eV": "The Fermi level less the substrate's valence edge.", "work_of_separation_J_per_m2": "The energy to part the interface into two relaxed slabs, with the film still strained.", "shortest_distance_across_A": "The shortest distance between an atom of the substrate and one of the film.", "interface_dipole_eV": "How far joining raises the film's levels against the substrate's, from where a common vacuum level puts them."}, "search": ["the learned potential PET-MAD, with D3's dispersion, relaxed 32 placings, and has a work of separation of 0.94 J/m² for this one", "V₂Se₉ ends, before relaxing and in one cell of its face, in Se, Se at 0.7 Å, VSe at 1.1 Å, Se₄ at 2.4 Å (the cut goes through a plane of Se₂, and leaves it partly filled, with Se)", "PdCoO₂ ends, before relaxing and in one cell of its face, in O, PdCo at 0.5 Å, O at 1.1 Å, O at 2.4 Å"], "other_endings": [], "bonding": "shortest distance across 1.93 Å (O–V, the film's atom first); contacts within 1.17 times their covalent radii and 0.7 Å of both atoms' shortest: O–V 1.5 per nm² at 1.93 Å, Co–Se 3.0 per nm² at 2.40–2.48 Å, Pd–Se 4.5 per nm² at 2.51–2.63 Å, Co–V 1.5 per nm² at 2.59 Å", "structure": {"cell_A": [[8.15, 0.0, 0.0], [-0.555, 8.178, 0.0], [0.0, 0.0, 50.4]], "symbols": "Se Se V Se Se Se Se Se V Se Se Se Se V Se Se Se Se Se V Se Se Se Se V Se Se Se Se Se V Se Se Se Se V Se Se Se Se Se V Se Se Se Se V Se Se Se Se Se V Se Se Se Se V Se Se Se Se Se V Se Se O Co Pd O O Co Pd O O Co Pd O O Co Pd O O Co Pd O O Co Pd O O Co Pd O O Co Pd O O Co Pd O O Co Pd O O Co Pd O O Co Pd O O Co Pd O O Co Pd O O Co Pd O O Co Pd O O Co Pd O O Co Pd O O Co Pd O O Co Pd O", "substrate_atoms": 66, "positions_from_the_learned_potential_A": [[5.01, 5.8, 7.49], [3.11, 3.16, 8.34], [5.43, 4.1, 9.16], [7.03, 5.81, 8.6], [1.71, 4.21, 9.91], [5.54, 1.68, 9.49], [2.64, 7.87, 10.07], [1.18, 0.81, 10.05], [3.16, 2.19, 10.68], [7.37, 3.02, 10.3], [4.41, 4.62, 11.11], [0.35, 6.11, 12.17], [6.15, 7.09, 12.18], [2.14, 0.2, 12.29], [4.25, 1.51, 12.83], [2.25, 2.63, 12.98], [7.84, 0.73, 13.13], [2.79, 6.32, 13.14], [6.31, 4.3, 14.3], [7.31, 6.61, 14.41], [1.61, 7.54, 14.77], [0.14, 4.53, 15.45], [5.24, 7.46, 15.55], [3.77, 4.44, 16.23], [6.21, 5.37, 16.6], [7.22, 7.68, 16.7], [2.58, 5.66, 17.87], [6.24, 3.07, 17.87], [3.7, 1.15, 18.07], [1.72, 2.32, 18.09], [3.79, 3.6, 18.72], [7.42, 4.9, 18.78], [5.0, 5.89, 18.83], [0.93, 7.55, 20.22], [7.21, 0.36, 20.27], [2.69, 1.66, 20.33], [4.77, 2.94, 20.96], [2.79, 4.11, 20.98], [0.25, 2.19, 21.18], [3.35, 7.78, 21.19], [6.86, 5.75, 22.35], [-0.28, 8.07, 22.45], [2.72, 0.82, 22.82], [0.69, 5.98, 23.5], [6.35, 0.74, 23.6], [4.32, 5.9, 24.28], [6.77, 6.83, 24.65], [0.18, 0.96, 24.75], [3.19, 7.18, 25.89], [6.75, 4.53, 25.88], [4.1, 2.67, 25.98], [2.16, 3.89, 26.13], [4.32, 5.06, 26.74], [-0.2, 6.29, 26.85], [5.59, 7.32, 26.87], [1.88, 0.89, 28.11], [7.38, 2.16, 28.47], [3.1, 3.13, 28.29], [5.24, 4.23, 28.99], [3.33, 5.55, 29.0], [0.7, 3.78, 29.27], [4.15, 0.88, 28.84], [6.89, 7.67, 30.46], [0.63, 1.54, 30.42], [2.99, 2.17, 30.8], [0.97, 7.06, 30.72], [2.37, 7.54, 42.91], [0.68, 7.2, 42.3], [3.71, 6.27, 42.27], [1.32, 0.85, 41.78], [1.0, 6.91, 40.51], [1.69, 0.5, 39.94], [2.36, 5.61, 39.92], [8.08, 0.23, 39.35], [2.08, 0.14, 38.12], [-0.23, 8.05, 37.54], [2.89, 7.03, 37.54], [0.46, 1.65, 36.95], [0.16, 7.69, 35.73], [0.85, 1.28, 35.12], [1.53, 6.39, 35.18], [2.91, 5.1, 34.59], [1.24, 0.9, 33.31], [3.26, 4.77, 32.8], [2.12, 7.77, 32.85], [3.47, 6.48, 32.18], [4.82, 1.4, 42.91], [3.13, 1.07, 42.3], [6.17, 0.13, 42.27], [3.22, 2.89, 41.78], [3.45, 0.77, 40.51], [3.59, 2.55, 39.94], [4.26, 7.66, 39.92], [1.83, 2.28, 39.35], [3.98, 2.18, 38.12], [2.22, 1.92, 37.54], [5.35, 0.89, 37.54], [2.36, 3.69, 36.98], [2.61, 1.55, 35.73], [2.74, 3.33, 35.17], [3.98, 0.25, 35.16], [4.8, 7.13, 34.57], [3.14, 2.99, 33.4], [5.15, 6.81, 32.78], [4.53, 1.68, 32.85], [5.81, 0.37, 32.19], [6.72, 3.45, 42.91], [5.03, 3.11, 42.3], [-0.08, 2.18, 42.27], [5.12, 4.94, 41.78], [5.35, 2.82, 40.51], [5.49, 4.59, 39.94], [6.72, 1.52, 39.92], [3.73, 4.32, 39.35], [5.88, 4.23, 38.12], [4.12, 3.96, 37.54], [7.25, 2.94, 37.54], [4.26, 5.73, 36.95], [4.52, 3.58, 35.74], [4.68, 5.35, 35.14], [5.9, 2.3, 35.14], [7.26, 1.01, 34.51], [5.09, 4.98, 33.3], [7.61, 0.6, 32.64], [6.47, 3.68, 32.67], [7.86, 2.34, 31.91], [0.47, 5.49, 42.91], [6.93, 5.16, 42.3], [1.82, 4.22, 42.27], [7.02, 6.98, 41.78], [7.25, 4.86, 40.51], [7.39, 6.64, 39.94], [0.47, 3.57, 39.92], [5.63, 6.36, 39.35], [-0.37, 6.27, 38.12], [6.02, 6.0, 37.54], [1.0, 4.98, 37.54], [6.16, 7.78, 36.96], [6.42, 5.64, 35.73], [6.56, 7.42, 35.14], [7.79, 4.35, 35.14], [0.99, 3.05, 34.55], [6.94, 7.04, 33.34], [1.43, 2.68, 32.67], [0.2, 5.69, 32.8], [1.58, 4.46, 32.16]], "relaxed_positions_A": [[5.01, 5.8, 7.49], [3.11, 3.16, 8.34], [5.43, 4.1, 9.16], [7.03, 5.81, 8.6], [1.71, 4.21, 9.91], [5.54, 1.68, 9.49], [2.64, 7.87, 10.07], [1.18, 0.81, 10.05], [3.16, 2.19, 10.68], [7.37, 3.02, 10.3], [4.41, 4.62, 11.11], [0.35, 6.11, 12.17], [6.15, 7.09, 12.18], [2.14, 0.2, 12.29], [4.25, 1.51, 12.83], [2.25, 2.63, 12.98], [7.84, 0.73, 13.13], [2.79, 6.32, 13.14], [6.31, 4.3, 14.3], [7.31, 6.61, 14.41], [1.61, 7.54, 14.77], [0.14, 4.53, 15.45], [5.24, 7.46, 15.55], [3.77, 4.44, 16.23], [6.21, 5.37, 16.6], [7.22, 7.68, 16.7], [2.58, 5.66, 17.87], [6.24, 3.07, 17.87], [3.7, 1.15, 18.07], [1.72, 2.32, 18.09], [3.79, 3.6, 18.72], [7.42, 4.9, 18.78], [5.0, 5.89, 18.83], [0.93, 7.55, 20.22], [7.21, 0.36, 20.27], [2.69, 1.66, 20.33], [4.77, 2.94, 20.96], [2.79, 4.11, 20.98], [0.25, 2.19, 21.18], [3.35, 7.78, 21.19], [6.86, 5.75, 22.35], [-0.28, 8.07, 22.45], [2.72, 0.82, 22.82], [0.69, 5.98, 23.5], [6.35, 0.74, 23.6], [4.32, 5.9, 24.28], [6.77, 6.83, 24.65], [0.18, 0.96, 24.75], [3.19, 7.16, 25.92], [6.77, 4.52, 25.88], [4.11, 2.65, 26.03], [2.19, 3.91, 26.1], [4.34, 5.06, 26.75], [-0.16, 6.31, 26.82], [5.6, 7.32, 26.88], [1.88, 0.88, 28.13], [7.39, 2.14, 28.46], [3.11, 3.15, 28.3], [5.26, 4.22, 29.01], [3.37, 5.57, 28.99], [0.72, 3.79, 29.23], [4.17, 0.91, 28.84], [6.93, 7.74, 30.49], [0.65, 1.6, 30.42], [2.99, 2.14, 30.82], [0.98, 7.02, 30.74], [2.35, 7.53, 42.9], [0.67, 7.19, 42.3], [3.7, 6.26, 42.26], [1.31, 0.84, 41.77], [0.98, 6.9, 40.5], [1.68, 0.5, 39.94], [2.35, 5.6, 39.91], [8.07, 0.22, 39.35], [2.07, 0.13, 38.11], [-0.25, 8.04, 37.54], [2.88, 7.02, 37.53], [0.45, 1.64, 36.95], [0.14, 7.68, 35.72], [0.83, 1.28, 35.12], [1.52, 6.38, 35.17], [2.9, 5.09, 34.6], [1.22, 0.9, 33.3], [3.24, 4.76, 32.81], [2.1, 7.76, 32.85], [3.45, 6.47, 32.22], [4.81, 1.39, 42.9], [3.12, 1.06, 42.3], [6.15, 0.12, 42.26], [3.2, 2.88, 41.77], [3.43, 0.76, 40.5], [3.57, 2.54, 39.94], [4.25, 7.65, 39.91], [1.82, 2.27, 39.35], [3.97, 2.17, 38.11], [2.21, 1.91, 37.54], [5.33, 0.88, 37.53], [2.35, 3.68, 36.98], [2.59, 1.54, 35.72], [2.72, 3.32, 35.17], [3.96, 0.24, 35.16], [4.78, 7.12, 34.59], [3.12, 2.98, 33.41], [5.12, 6.8, 32.81], [4.52, 1.68, 32.9], [5.78, 0.36, 32.24], [6.71, 3.44, 42.9], [5.02, 3.1, 42.3], [-0.1, 2.17, 42.26], [5.1, 4.93, 41.77], [5.33, 2.81, 40.5], [5.47, 4.58, 39.94], [6.7, 1.51, 39.91], [3.72, 4.31, 39.35], [5.87, 4.22, 38.11], [4.11, 3.95, 37.54], [7.23, 2.93, 37.53], [4.25, 5.72, 36.96], [4.5, 3.57, 35.73], [4.66, 5.34, 35.15], [5.88, 2.29, 35.14], [7.24, 1.01, 34.53], [5.06, 4.97, 33.33], [7.57, 0.59, 32.66], [6.45, 3.68, 32.7], [7.84, 2.35, 31.92], [0.46, 5.48, 42.9], [6.92, 5.15, 42.3], [1.8, 4.21, 42.26], [7.0, 6.97, 41.77], [7.23, 4.85, 40.5], [7.37, 6.63, 39.94], [0.45, 3.56, 39.91], [5.62, 6.35, 39.35], [-0.38, 6.26, 38.11], [6.01, 5.99, 37.54], [0.98, 4.97, 37.53], [6.15, 7.77, 36.96], [6.41, 5.64, 35.73], [6.54, 7.41, 35.14], [7.77, 4.34, 35.15], [0.97, 3.05, 34.56], [6.92, 7.02, 33.35], [1.41, 2.68, 32.65], [0.17, 5.67, 32.79], [1.57, 4.45, 32.17]], "largest_force_eV_per_A": 0.068}, "notes_on_the_results": {"known_limit": "Against measurements of liquid metals on crystals with a gap, this method's works of separation did worse than predicting no change. They are those of ideal, clean faces, and can be many times the measured ones, above all on diamond, SiC and nitrides. ", "warnings": ["Alone, the slab of V₂Se₉ has states deep in its gap, as a face that isn't fully reconstructed does. Its bare levels, the dipole and the work may therefore be far from a real surface's, and so may the line-up where the crystals hardly bond."]}, "run_times": ["structure search with the learned potential PET-MAD and D3 (146 atoms): 395 s on 16 vCPUs (AMD EPYC).", "r²SCAN+rVV10 potentials and edges of a bulk crystal in our DFT code (22 atoms): 25 s on 16 vCPUs (Intel Xeon).", "HSE06 band edges of a bulk crystal in our DFT code (22 atoms): 12 s on 60 vCPUs (AMD EPYC).", "r²SCAN+rVV10 relaxation of a slab in our DFT code, 3 runs (66 to 146 atoms): 75 to 412 s each on 16 vCPUs (AMD EPYC, Intel Xeon).", "r²SCAN+rVV10 single point of a slab in our DFT code, 3 runs (66 to 146 atoms): 101 to 470 s each on 16 vCPUs (AMD EPYC)."]}